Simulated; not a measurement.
{"title": "N dissolved in Os, between its sites and at its vacancies", "series": ["Light impurities in Os, at vacancies", "Light impurities in Os, between the sites", "N in elemental metals, at vacancies", "N in elemental metals, between the sites"], "method": "Plane-wave PAW DFT in VASP 6.6.1, in a neutral periodic cell of the ideal crystal, of fixed size, with no spin–orbit coupling. The supercells have no spin, though PBEsol tested the guest's main structures for a moment. The learned potentials PET-OMat-S 1.0 and PET-MAD-S 1.6 proposed structures and shaped the optimiser's steps, and give none of the values. r²SCAN relaxed them with quicker settings: a coarse 3×3×2 k-mesh, a smearing of 0.2 eV, a cutoff of 400 eV, and softer PAW datasets, some with fewer semicore shells. Those also gave the guest's force constants, by central differences with the host held still. Its final energies are single points at 500 eV, with the recommended or harder datasets, on a 5×5×5 mesh in the coarse mesh's density (Harris's energy), extrapolated from a smearing of 0.1 eV to none. For those each structure was given any symmetry that it had within 0.1 Å, and stretched to those datasets' lattice, which was relaxed at 800 eV. r²SCAN+rVV10, PBEsol and RPBE gave single points at those structures on the coarse mesh, stretched to each one's own lattice (for r²SCAN+rVV10 only to first order, by the pressure), and take r²SCAN's correction for the mesh and its force constants. Each relaxed its own gases and elements.", "search": "Each potential relaxed the guest from starts all over the crystal and within 2.8 Å of each vacancy, and shook the lowest forms. r²SCAN screened the unlike low ones by single points, and relaxed the likeliest. A lower form can be missed, and the guest meets no other defect or guest. Twenty random cases were searched again, harder and from another seed but with the same potentials. They gave no lower interstitial, and one trap that was 0.04 eV lower. ", "definitions": "A solution energy is that of putting one guest atom in the crystal, in the lowest form found, and is positive where that costs energy. It's static unless it has the zero-point energies, of the guest and the gas alone. At a vacancy the guest may take the empty site or lie beside it, and the removed atom joins the host. A binding energy is that gained when an interstitial guest meets a vacancy that is already there. A solubility is the guests per host atom in equilibrium with 1 bar of each named gas, for an ideal gas and guests that don't meet. Above about −2 it only says how far the guest's activity must fall for the solution to be dilute, and any compound that the guest forms with the host would cap it. Values at a temperature count the guest's own harmonic vibrations and its equivalent places, but not the host's vibrations, expansion, melting or changes of phase, which can be worth a decade or two. A relaxation volume is the defect's swelling of the crystal at a fixed shape: the rise in the cell's pressure times its volume, over the bulk modulus for an even scaling of the perfect crystal. A free crystal's can differ much where the crystal is anisotropic or its atoms shift under pressure, and a small one even in sign. The strain energy is roughly what the even swelling would release, and hasn't been taken off.", "known_errors": "The main method was set against measurements of B, C, N or O in metals, few of which are the metals of chips: 4 heats of solution were off by 35% on average (0.32 eV, at worst 0.76, and 1 too high), and their changes between hosts by 29%, with the right sign in 3 of the 3 large ones; 3 heats of solution under −2 eV were off by 3% on average (0.18 eV, at worst 0.25, and 2 too high), and their changes between hosts by 15%, with the right sign in 2 of the 2 large ones; 3 solubilities were off by 1.6 decades on average (at worst 1.6, and 1 too high). That missed our marks for the heats of solution. Any other quantity here is unchecked. In tests, a still finer mesh moved solution and binding energies by up to 0.07 eV (6%) in eight cases, harder datasets at 600 eV by up to 0.04 eV (1%) in six, and a self-consistent density moved five solution energies by up to 0.03 eV (1%). Seventeen metals' vacancies were within 3% of a second program's. The fine mesh's own correction can be 0.6 eV (20 to 60%), so the other methods, which borrow it, aren't wholly independent. The cell's size wasn't tested. Relaxation volumes come from the coarse mesh, and were up to 12% off for five interstitials, and probably about 20% for copper's vacancy, though one doubtful test gave 50%.", "host": {"name": "Os", "structure": "hexagonal close-packed", "space_group": "P6_3/mmc (194)", "r²SCAN lattice constants, Å": [2.74, 2.74, 4.322], "r²SCAN bulk modulus, under a uniform stretch with no relaxation, GPa": 436, "supercell": "96 sites, about 11 Å or more from their images"}, "forms": {"as an interstitial": {"solution energy, eV": {"from N₂ gas": {"static": {"r²SCAN": 3.27, "r²SCAN+rVV10": 3.2, "PBEsol": 3.06, "RPBE": 3.48}, "with zero-point energies": {"r²SCAN": 3.34, "r²SCAN+rVV10": 3.27, "PBEsol": 3.13, "RPBE": 3.55}}, "from NH₃, leaving H₂": {"static": {"r²SCAN": 4.26, "r²SCAN+rVV10": 4.2, "PBEsol": 4.29, "RPBE": 4.3}, "with zero-point energies": {"r²SCAN": 3.89, "r²SCAN+rVV10": 3.83, "PBEsol": 3.93, "RPBE": 3.94}}}, "agreement": "r²SCAN, r²SCAN+rVV10, PBEsol and RPBE put the static solution energy from N₂ gas from 3.06 to 3.48 eV, a spread of 13% of r²SCAN's value.", "log₁₀ of the solubility in this form": {"under N₂": {"100 °C": {"r²SCAN": -49.2, "r²SCAN+rVV10": -48.3, "PBEsol": -46.4, "RPBE": -52.0}, "400 °C": {"r²SCAN": -29.3, "r²SCAN+rVV10": -28.8, "PBEsol": -27.8, "RPBE": -30.9}, "800 °C": {"r²SCAN": -20.1, "r²SCAN+rVV10": -19.7, "PBEsol": -19.1, "RPBE": -21.1}}, "under NH₃ and H₂": {"100 °C": {"r²SCAN": -52.4, "r²SCAN+rVV10": -51.6, "PBEsol": -52.9, "RPBE": -53.1}, "400 °C": {"r²SCAN": -28.6, "r²SCAN+rVV10": -28.1, "PBEsol": -28.8, "RPBE": -28.9}, "800 °C": {"r²SCAN": -17.3, "r²SCAN+rVV10": -17.0, "PBEsol": -17.5, "RPBE": -17.6}}}, "r²SCAN's lowest form": {"form": "The guest lies 1.51 Å from the nearest site, which is one of Os.", "guest's nearest atoms' distances, Å": {"Os": [1.87, 1.91, 1.91, 1.91]}, "guest's Bader charge, e": -1.01, "guest's Bader volume, Å³": 7.0, "quanta of the guest's vibrations, meV": [91, 91, 113], "relaxation volume, Å³": 10.6, "strain energy of the fixed cell, eV": 0.11, "atoms around the guest (x y z from it, Å)": "Os 0.00 0.00 -1.87; Os 1.51 -0.87 0.78; Os -1.51 -0.87 0.78; Os 0.00 1.74 0.78; Os 0.00 0.00 2.85; Os 2.74 0.00 -1.53; Os -2.74 0.00 -1.53; Os -1.37 2.38 -1.53; Os 1.37 2.38 -1.53; Os 1.37 -2.37 -1.53; Os -1.37 -2.37 -1.53; Os 2.75 1.58 0.65; Os -2.74 1.58 0.65; Os 0.00 -3.17 0.65"}}, "at a vacancy": {"lone vacancy's formation energy, eV": {"r²SCAN": 3.33, "r²SCAN+rVV10": 3.5, "PBEsol": 3.55, "RPBE": 3.13}, "solution energy, with the making of the vacancy, eV": {"from N₂ gas": {"static": {"r²SCAN": 4.41, "r²SCAN+rVV10": 4.42, "PBEsol": 4.31, "RPBE": 4.51}, "with zero-point energies": {"r²SCAN": 4.43, "r²SCAN+rVV10": 4.44, "PBEsol": 4.33, "RPBE": 4.54}}, "from NH₃, leaving H₂": {"static": {"r²SCAN": 5.4, "r²SCAN+rVV10": 5.41, "PBEsol": 5.54, "RPBE": 5.33}, "with zero-point energies": {"r²SCAN": 4.98, "r²SCAN+rVV10": 4.99, "PBEsol": 5.13, "RPBE": 4.92}}}, "binding energy, eV": {"static": {"r²SCAN": 2.19, "r²SCAN+rVV10": 2.29, "PBEsol": 2.3, "RPBE": 2.09}, "with zero-point energies": {"r²SCAN": 2.24, "r²SCAN+rVV10": 2.34, "PBEsol": 2.35, "RPBE": 2.14}}, "agreement": "r²SCAN, r²SCAN+rVV10, PBEsol and RPBE put the static binding energy from 2.09 to 2.30 eV, a spread of 10% of r²SCAN's value.", "log₁₀ of the vacancies per host atom that would trap half of the guests": {"100 °C": {"r²SCAN": -30.3, "r²SCAN+rVV10": -31.7, "PBEsol": -31.9, "RPBE": -29.1}, "400 °C": {"r²SCAN": -17.0, "r²SCAN+rVV10": -17.8, "PBEsol": -17.9, "RPBE": -16.3}, "800 °C": {"r²SCAN": -10.8, "r²SCAN+rVV10": -11.3, "PBEsol": -11.4, "RPBE": -10.4}}, "log₁₀ of the solubility in this form, with vacancies in equilibrium": {"under N₂": {"100 °C": {"r²SCAN": -63.8, "r²SCAN+rVV10": -63.8, "PBEsol": -62.4, "RPBE": -65.2}, "400 °C": {"r²SCAN": -37.2, "r²SCAN+rVV10": -37.2, "PBEsol": -36.5, "RPBE": -38.0}, "800 °C": {"r²SCAN": -24.8, "r²SCAN+rVV10": -24.9, "PBEsol": -24.4, "RPBE": -25.3}}, "under NH₃ and H₂": {"100 °C": {"r²SCAN": -67.0, "r²SCAN+rVV10": -67.2, "PBEsol": -69.0, "RPBE": -66.3}, "400 °C": {"r²SCAN": -36.5, "r²SCAN+rVV10": -36.5, "PBEsol": -37.5, "RPBE": -36.0}, "800 °C": {"r²SCAN": -22.1, "r²SCAN+rVV10": -22.1, "PBEsol": -22.8, "RPBE": -21.8}}}, "in r²SCAN": {"form": "The guest lies 1.02 Å from the nearest site, which is one of Os. Site with no atom of its own within 0.7 Å: Os (1.0 Å from the guest).", "guest's nearest atoms' distances, Å": {"Os": [1.98, 1.98, 1.98]}, "guest's Bader charge, e": -0.85, "guest's Bader volume, Å³": 9.1, "quanta of the guest's vibrations, meV": [63, 63, 67], "relaxation volume, Å³": 0.0, "strain energy of the fixed cell, eV": 0.0, "atoms around the guest (x y z from it, Å)": "Os 1.40 -0.81 -1.14; Os -1.40 -0.81 -1.14; Os 0.00 1.62 -1.14; Os 2.77 0.00 1.04; Os -2.77 0.00 1.04; Os -1.39 2.40 1.04; Os 1.39 2.40 1.04; Os 1.39 -2.40 1.04; Os -1.39 -2.40 1.04; Os 0.00 0.00 -3.33; Os 2.74 1.58 -1.12; Os -2.74 1.58 -1.12; Os 0.00 -3.17 -1.12"}}}, "run_times": ["a perfect crystal, relaxed in r²SCAN in VASP, 3 runs (2 atoms): 108 to 177 s each on 32 vCPUs (AMD EPYC).", "a perfect crystal, relaxed in PBEsol in VASP, 2 runs (2 atoms): 69 to 79 s each on 32 vCPUs (AMD EPYC).", "a perfect crystal, relaxed in RPBE in VASP, 2 runs (2 atoms): 114 to 118 s each on 32 vCPUs (AMD EPYC).", "a perfect crystal, relaxed in r²SCAN+rVV10 in VASP, 2 runs (2 atoms): 134 s each on 32 vCPUs (AMD EPYC, Intel Xeon).", "a reference gas, relaxed in r²SCAN in VASP, with its vibrations, 3 runs (2 to 4 atoms): 197 to 542 s each on 16 vCPUs (AMD EPYC).", "a reference gas, relaxed in PBEsol in VASP, with its vibrations, 3 runs (2 to 4 atoms): 131 to 211 s each on 16 vCPUs (AMD EPYC).", "a reference gas, relaxed in RPBE in VASP, with its vibrations, 3 runs (2 to 4 atoms): 90 to 210 s each on 16 vCPUs (AMD EPYC).", "a reference gas, relaxed in r²SCAN+rVV10 in VASP, with its vibrations, 3 runs (2 to 4 atoms): 550 to 1,448 s each on 16 vCPUs (AMD EPYC).", "single points in r²SCAN and r²SCAN+rVV10 in VASP, with Bader charges by critic2, and r²SCAN's levels on the fine mesh, 6 runs (95 to 97 atoms): 2,181 to 7,018 s each on 32 vCPUs (AMD EPYC, Intel Xeon).", "a PBEsol single point in VASP, on the coarse mesh, 6 runs (95 to 97 atoms): 780 to 2,219 s each on 16 vCPUs (AMD EPYC, Intel Xeon).", "a RPBE single point in VASP, on the coarse mesh, 6 runs (95 to 97 atoms): 1,015 to 2,408 s each on 16 vCPUs (AMD EPYC, Intel Xeon).", "a search for forms and paths with the learned potential PET-OMat-S 1.0, which only proposes structures (97 atoms): 349 s on 8 vCPUs (Intel Xeon).", "a search for forms and paths with the learned potential PET-MAD-S 1.6, which only proposes structures (97 atoms): 567 s on 8 vCPUs (Intel Xeon).", "the choice of the next runs, with any further paths from the learned potential PET-OMat-S 1.0, 3 runs: 2 s each on 4 vCPUs (AMD EPYC).", "a r²SCAN single point in VASP, to screen a proposed structure, 11 runs (96 to 97 atoms): 937 to 2,341 s each on 16 vCPUs (AMD EPYC, Intel Xeon).", "a r²SCAN relaxation in VASP, with the guest's force constants, 2 runs (96 to 97 atoms): 6,938 to 9,559 s each on 32 vCPUs (AMD EPYC, Intel Xeon).", "a r²SCAN search for a saddle in VASP, with the guest's force constants and a descent to its ends, 2 runs (97 atoms): 6,055 to 10,021 s each on 32 vCPUs (AMD EPYC, Intel Xeon).", "PBEsol single points in VASP, with and without spin, 3 runs (96 to 97 atoms): 2,885 to 3,752 s each on 16 vCPUs (AMD EPYC, Intel Xeon).", "a search for single sites' forms with the learned potential PET-MAD-S 1.6, which only proposes structures (95 atoms): 138 s on 4 vCPUs (Intel Xeon).", "a search for single sites' forms with the learned potential PET-OMat-S 1.0, which only proposes structures (95 atoms): 86 s on 4 vCPUs (Intel Xeon).", "a r²SCAN relaxation in VASP (95 atoms): 1,424 s on 32 vCPUs (Intel Xeon).", "a search for the guest's forms at a vacancy with the learned potential PET-OMat-S 1.0, which only proposes structures (96 atoms): 145 s on 8 vCPUs (AMD EPYC).", "a search for the guest's forms at a vacancy with the learned potential PET-MAD-S 1.6, which only proposes structures (96 atoms): 213 s on 8 vCPUs (AMD EPYC)."]}